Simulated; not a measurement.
{"formula": "Cu5Al2Te7", "space_group": "C2", "property": "plasma frequency and Fermi velocity", "method": {"name": "r²SCAN+rVV10", "program": "The DFT code and BoltzTraP2 26.3.1", "known_error": "In our tests on 28 metals, its plasma frequencies missed the measured ones by 13% in the median and were mostly too high, most of all in the magnets Fe and FeSn, at 1.7 and 2.6 times the measured."}, "notes": ["BoltzTraP2 interpolated the bands from 1214 irreducible k-points. The sums over the Fermi surface are at 300 K, without spin–orbit coupling. The plasma frequency is Drude's, unscreened. All electrons are taken to have one mean free path λ, which isn't calculated. Correlations that make electrons heavier are left out."], "structure": {"cell": {"a": 13.296, "b": 5.925, "c": 9.326, "beta": 98.31}, "sites": [["Cu", "2a", 0, 0, 0], ["Cu", "4c", 0.1443, 0.0042, 0.4272], ["Cu", "4c", 0.2149, 0.5009, 0.1429], ["Al", "4c", 0.0723, 0.4946, 0.718], ["Te", "2b", 0, 0.7636, 0.5], ["Te", "4c", 0.0762, 0.2455, 0.2109], ["Te", "4c", 0.1446, 0.7584, 0.9348], ["Te", "4c", 0.2181, 0.2453, 0.6408]], "relaxed_in": "r²SCAN+rVV10", "starting_structure": "a guess, made by putting other elements into another crystal's structure, and relaxing or resizing it with learned potentials"}, "values": {"plasma_frequency_eV": 2.88, "rms_fermi_velocity_1e5_m_per_s": 3.87, "resistivity_times_mean_free_path_1e-16_ohm_m2": 25.6, "lowest_plasma_frequency_eV": 2.68, "highest_plasma_frequency_eV": 3.05, "resistivity_times_mean_free_path_along_best_axis_1e-16_ohm_m2": 22.6, "resistivity_times_mean_free_path_along_worst_axis_1e-16_ohm_m2": 29.8}, "ground_state": {"method": "r²SCAN+rVV10", "program": "dft", "energy_above_hull_meV_per_atom": 10, "magnetic_order": "none"}, "notes_on_the_results": {"notes": ["The plasma frequency is 3.05 eV along b, 2.89 at 7° from [101] and 2.68 at 13° from [10−1], with a root mean square of 2.88. On their own k-mesh, these sums have 0.55 states per eV and atom at the Fermi level.", "The resistivity times λ is 22.6 × 10⁻¹⁶ Ω m² along b, 25.4 at 23° from [101] and 29.8 at 3° from [10−1], with a harmonic mean of 25.6."]}, "run_times": {"this_property": ["r²SCAN+rVV10 single point with band energies, 8 runs (14 atoms, 162 k-points): from 32 s (bands at 58 k-points) to 2.1 min (bands at 320 k-points) on 16 vCPUs (AMD EPYC), summing to 10 min.", "BoltzTraP2, band interpolation and Boltzmann transport, 4 runs (14 atoms, 5 bands): from 2 s (58 irreducible k-points) to 5 s (1,214 irreducible k-points) on 4 vCPUs (Intel Xeon), summing to 12 s.", "Together these used 2.8 vCPU-hours."]}}